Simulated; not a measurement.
{"series": "Selective deposition: Hf(NMe₂)₄ [tetrakis(dimethylamido)hafnium] on a layer of SiMe₂(nBu)(NMe₂) [butyl(dimethylamino)dimethylsilane] on each surface", "what_changes": "the surface", "about": "These values are gathered from the members' own records, and the series may have further members that aren't given here. A pair of members is compared in the methods that have both. The methods disagree on it if two put it in opposite orders, each by more than any stated margin, and it's otherwise too close to tell if one is within that margin. Signs are counted likewise. A percentage is null where the mean size is within the margin. Agreement between methods doesn't show that they're right.", "quantities": [{"quantity": "the whole precursor's adsorption energy on the full layer, in eV", "methods_and_checks": ["Plane-wave PAW DFT on slabs in the DFT code. Learned potentials proposed the structures, r²SCAN+rVV10 converged them, and any other method is a single point on those. Energies have no zero-point terms. Each member has the fastest of its searched reactions, by transition-state theory at 250 °C and 10 Pa, so the sort can change along the series. A product can fall back until its by-product leaves, or until a further step uses it up, which is assumed to take a second. An H atom that splits off an arriving molecule on a metal is assumed not to return. The layer is one packing in a small periodic cell, on an ideal slab, and a missing molecule repeats in every cell. A real layer has a range of gaps, and boundaries and dirt, and can spread aside to make room. A co-reactant can also change it, as by hydrolysing a silane's remaining ligands. So these numbers don't say whether a real film grows. No barrier in a layer has been checked against a measurement. Forty cases on layers were searched again, from another seed and with twice the effort. In r²SCAN+rVV10, 76 bound states moved by 0.06 eV on average (5% of the binding), and three were lower by 0.2 to 0.9 eV. 126 reactions' tops moved by 0.15 eV (13% of their mean distance from the gas's level): 12 were lower by 0.2 to 1.3 eV, and 14 higher by 0.2 to 1.0. So the fastest rate at 250 °C moved over a hundredfold on 17 of 75 faces. Both searches share their potentials and their rules for sites, and can miss the same path. These are calculated steps on ideal slabs, and no forecast of whether or where a film grows, even where the methods agree. A rule that we built on such steps called 22 of 50 published cases of selective deposition rightly (44%), where always saying “no selectivity” gets 25."], "members": [{"member": "bare Cu(111)", "r²SCAN+rVV10": -0.89, "rev-vdW-DF2": -0.74, "optB88-vdW": -1.09}, {"member": "bare Ru(0001)", "r²SCAN+rVV10": -0.78, "rev-vdW-DF2": -0.68, "optB88-vdW": -1.04}, {"member": "bare W(110)", "r²SCAN+rVV10": -0.92, "rev-vdW-DF2": -0.81, "optB88-vdW": -1.21}]}, {"quantity": "the energy of the fastest reaction's top on the full layer, from the reactants, in eV", "methods_and_checks": ["Plane-wave PAW DFT on slabs in the DFT code. Learned potentials proposed the structures, r²SCAN+rVV10 converged them, and any other method is a single point on those. Energies have no zero-point terms. Each member has the fastest of its searched reactions, by transition-state theory at 250 °C and 10 Pa, so the sort can change along the series. A product can fall back until its by-product leaves, or until a further step uses it up, which is assumed to take a second. An H atom that splits off an arriving molecule on a metal is assumed not to return. The layer is one packing in a small periodic cell, on an ideal slab, and a missing molecule repeats in every cell. A real layer has a range of gaps, and boundaries and dirt, and can spread aside to make room. A co-reactant can also change it, as by hydrolysing a silane's remaining ligands. So these numbers don't say whether a real film grows. No barrier in a layer has been checked against a measurement. Forty cases on layers were searched again, from another seed and with twice the effort. In r²SCAN+rVV10, 76 bound states moved by 0.06 eV on average (5% of the binding), and three were lower by 0.2 to 0.9 eV. 126 reactions' tops moved by 0.15 eV (13% of their mean distance from the gas's level): 12 were lower by 0.2 to 1.3 eV, and 14 higher by 0.2 to 1.0. So the fastest rate at 250 °C moved over a hundredfold on 17 of 75 faces. Both searches share their potentials and their rules for sites, and can miss the same path. These are calculated steps on ideal slabs, and no forecast of whether or where a film grows, even where the methods agree. A rule that we built on such steps called 22 of 50 published cases of selective deposition rightly (44%), where always saying “no selectivity” gets 25."], "members": [{"member": "bare Cu(111)", "note": "Hf(NMe₂)₄ → C₈H₂₃HfN₄* + H*, by C–H scission.", "r²SCAN+rVV10": 0.46, "rev-vdW-DF2": 0.63, "optB88-vdW": 0.31}, {"member": "bare Ru(0001)", "note": "Hf(NMe₂)₄ → C₈H₂₃HfN₄* + H*, by C–H scission. Its product has a HfC₈H₂₃N₄ with no bond to the face or the layer. Whether that would stay wasn't calculated. Somewhere on its path inhibitors have moved across the face, with no barrier calculated for that.", "r²SCAN+rVV10": 0.81, "rev-vdW-DF2": 1.02, "optB88-vdW": 0.51}, {"member": "bare W(110)", "note": "Hf(NMe₂)₄ → C₈H₂₃HfN₄* + H*, by C–H scission. Somewhere on its path inhibitors have moved across the face, with no barrier calculated for that.", "r²SCAN+rVV10": 0.58, "rev-vdW-DF2": 0.8, "optB88-vdW": 0.42}]}, {"quantity": "the whole precursor's adsorption energy on the layer with one molecule missing, in eV", "methods_and_checks": ["Plane-wave PAW DFT on slabs in the DFT code. Learned potentials proposed the structures, r²SCAN+rVV10 converged them, and any other method is a single point on those. Energies have no zero-point terms. Each member has the fastest of its searched reactions, by transition-state theory at 250 °C and 10 Pa, so the sort can change along the series. A product can fall back until its by-product leaves, or until a further step uses it up, which is assumed to take a second. An H atom that splits off an arriving molecule on a metal is assumed not to return. The layer is one packing in a small periodic cell, on an ideal slab, and a missing molecule repeats in every cell. A real layer has a range of gaps, and boundaries and dirt, and can spread aside to make room. A co-reactant can also change it, as by hydrolysing a silane's remaining ligands. So these numbers don't say whether a real film grows. No barrier in a layer has been checked against a measurement. Forty cases on layers were searched again, from another seed and with twice the effort. In r²SCAN+rVV10, 76 bound states moved by 0.06 eV on average (5% of the binding), and three were lower by 0.2 to 0.9 eV. 126 reactions' tops moved by 0.15 eV (13% of their mean distance from the gas's level): 12 were lower by 0.2 to 1.3 eV, and 14 higher by 0.2 to 1.0. So the fastest rate at 250 °C moved over a hundredfold on 17 of 75 faces. Both searches share their potentials and their rules for sites, and can miss the same path. These are calculated steps on ideal slabs, and no forecast of whether or where a film grows, even where the methods agree. A rule that we built on such steps called 22 of 50 published cases of selective deposition rightly (44%), where always saying “no selectivity” gets 25."], "members": [{"member": "bare Cu(111)", "r²SCAN+rVV10": -1.49, "rev-vdW-DF2": -1.07, "optB88-vdW": -1.39}, {"member": "bare Ru(0001)", "r²SCAN+rVV10": -2.38, "rev-vdW-DF2": -1.76, "optB88-vdW": -1.99}, {"member": "bare W(110)", "r²SCAN+rVV10": -0.87, "rev-vdW-DF2": -0.72, "optB88-vdW": -1.04}]}, {"quantity": "the energy of the fastest reaction's top on the layer with one molecule missing, from the reactants, in eV", "methods_and_checks": ["Plane-wave PAW DFT on slabs in the DFT code. Learned potentials proposed the structures, r²SCAN+rVV10 converged them, and any other method is a single point on those. Energies have no zero-point terms. Each member has the fastest of its searched reactions, by transition-state theory at 250 °C and 10 Pa, so the sort can change along the series. A product can fall back until its by-product leaves, or until a further step uses it up, which is assumed to take a second. An H atom that splits off an arriving molecule on a metal is assumed not to return. The layer is one packing in a small periodic cell, on an ideal slab, and a missing molecule repeats in every cell. A real layer has a range of gaps, and boundaries and dirt, and can spread aside to make room. A co-reactant can also change it, as by hydrolysing a silane's remaining ligands. So these numbers don't say whether a real film grows. No barrier in a layer has been checked against a measurement. Forty cases on layers were searched again, from another seed and with twice the effort. In r²SCAN+rVV10, 76 bound states moved by 0.06 eV on average (5% of the binding), and three were lower by 0.2 to 0.9 eV. 126 reactions' tops moved by 0.15 eV (13% of their mean distance from the gas's level): 12 were lower by 0.2 to 1.3 eV, and 14 higher by 0.2 to 1.0. So the fastest rate at 250 °C moved over a hundredfold on 17 of 75 faces. Both searches share their potentials and their rules for sites, and can miss the same path. These are calculated steps on ideal slabs, and no forecast of whether or where a film grows, even where the methods agree. A rule that we built on such steps called 22 of 50 published cases of selective deposition rightly (44%), where always saying “no selectivity” gets 25."], "members": [{"member": "bare Cu(111)", "note": "Hf(NMe₂)₄ → C₈H₂₃HfN₄* + H*, by C–H scission.", "r²SCAN+rVV10": -0.5, "rev-vdW-DF2": -0.23, "optB88-vdW": -0.53}, {"member": "bare Ru(0001)", "note": "Hf(NMe₂)₄ → C₈H₂₃HfN₄* + H*, by C–H scission. Somewhere on its path inhibitors have moved across the face, with no barrier calculated for that.", "r²SCAN+rVV10": -2.17, "rev-vdW-DF2": -1.51, "optB88-vdW": -1.62}, {"member": "bare W(110)", "note": "Hf(NMe₂)₄ → C₈H₂₃HfN₄* + H*, by C–H scission, where the product has changes beyond this equation (1 more C–H bond parted). Somewhere on its path other bonds changed too, or an inhibitor was pushed up.", "r²SCAN+rVV10": -0.17, "rev-vdW-DF2": 0.1, "optB88-vdW": -0.13}]}]}